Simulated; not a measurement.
{"reaction": "AlCl3 + SiH3 → AlCl2 + SiH3Cl", "what": "Abstraction in the gas: SiH3 takes Cl from Al.", "about": "One reaction of two uncharged molecules in the gas. The first is a precursor for atomic layer or chemical vapour deposition, a fragment of one or the product of its earlier exchanges, and the other a co-reactant, etchant, by-product or radical that it may meet. Such reactions run where doses overlap, and are only analogues of those on a surface. The reaction was listed by rule, so the same pair may react faster in another way, and its molecules may never have been made. Each is taken as a monomer, though some, such as BH3 and many of Al's, dimerise. Formulas show which atoms are joined, and no multiple bonds.", "method": {"program": "PySCF 2.15.1, in Gaussian basis sets with density fitting. Elements beyond Kr have scalar-relativistic core potentials, and lighter ones no relativity.", "search": "The learned potential OrbMol-v2 searched each molecule's shapes, conformers and spins. It sought the path from random guesses with the bonds half made, and by drawing the free molecules together, and followed each saddle down on both sides. Isomers of one complex are taken to interconvert freely.", "structures": "The lowest few forms of each molecule and the lowest path's saddles were relaxed in ωB97X-D3(BJ), in def2-TZVP with def2-SVP on C and H. So were that path's intermediates, and the reactants' complex and the deepest one where the potential binds them by over 34 kJ/mol, in one whole spin. That functional also gave the harmonic vibrations (by finite differences), the dipoles, the Mayer bond orders and the Hirshfeld charges, whose free atoms are spherical, spin-restricted Hartree–Fock ones.", "energies": "Single points on those structures in def2-TZVPD, with no counterpoise correction. ωB97M-V is the main method, and each molecule has the spin that is lowest in it. Open shells are unrestricted, and so is a singlet saddle, pair's complex or molecule with a partly filled d shell, where ωB97X-D3(BJ) finds that lower. Those states were tested for stability only in that functional, from which the others start. The d⁰ molecules of Cr, Ru and Os were tested too, unless a doubt says otherwise, but are taken as open shells only where all four functionals prefer that by 8 kJ/mol or more, since exact exchange favours it. Other singlet molecules are restricted and untested. r²SCAN has no exact exchange, and usually puts barriers too low. Spin–orbit coupling is left out, but for the levels of free O, OH and halogen atoms, which are from separate first-order PBE0 runs in our DFT code.", "CCSD(T)": "On restricted Hartree–Fock orbitals with a frozen core, in def2-TZVPP, plus MP2's change on going to def2-QZVPP. It isn't extrapolated to a complete basis. Transition metals' outer s and p shells, and the d shells of Ga to Br and In to I, are correlated in these valence bases with no counterpoise correction, which overbinds their saddles and complexes (by up to 26 kJ/mol, or 39%, in a few tests in MP2).", "thermal_terms": "Ideal gases at 1 bar, of rigid rotors with unscaled harmonic vibrations, each in one conformer. The entropy of modes under about 100 cm⁻¹ is damped by Grimme's formula. All the methods share these terms.", "rates": "Transition-state theory from the free reactants over each saddle, with Eckart's tunnelling. That is in series with their meeting, as hard spheres 5 Å across, and with the products' parting, by detailed balance with such a meeting (or for a single product, with its falling apart at kT/h). They're forward rates, in the limit of high pressure, with any complex in a steady state. An error of 10 kJ/mol changes one eightfold at 300 °C. The shared entropies' error can be tenfold too, and isn't in the spread."}, "known_errors": ["Against measurements on small molecules, ωB97M-V missed three of our five marks. Its reaction enthalpies are off by 7 kJ/mol on average (8%) in 27 cases with no transition metal, which passed, and by 20 (24%) in 14 with one, which missed. Its 16 rates of abstraction are off threefold on average, which passed. Its 12 other rates are off twentyfold, and their changes between like cases by 106%, which missed. The worst are its only two of transition metals: Ti(NMe2)4 with NH3 is ten million times too slow, for no known reason, and Fe(CO)4 with H2, which changes spin, 20,000 times too fast. Its 20 activation energies are off by 7 kJ/mol (42%), which missed. In that order CCSD(T), which lacks that Ti case, is off by 6%, 16%, elevenfold, eightfold and 21%. Four more cases have no calculated rate. Nearly all the rates are of silanes and germanes, and none is of Mo, W, Ru, Rh or Ir, nor of an exchange between centres, a silylation, an addition to an oxo or a transfer of O.", "In 47 random cases with a rate, most of them small, a separate search from other random starts gave one over ten times higher in 1 (2%), by 300,000 times, and over ten times lower in 2.", "DFT refines only the potential's lowest saddle for a stage, unless that fails. "], "molecules": {"AlCl3": {"spin": "singlet", "reacting_bonds": ["Al–Cl 2.07 Å, order 1.27"], "charges_e": ["Al +0.54"], "dipole_D": 0.0, "symmetry_number": 6}, "SiH3": {"spin": "doublet", "dipole_D": 0.01, "symmetry_number": 3}, "AlCl2": {"spin": "doublet", "charges_e": ["Al +0.41"], "dipole_D": 1.52, "symmetry_number": 2}, "SiH3Cl": {"spin": "singlet", "reacting_bonds": ["Si–Cl 2.05 Å, order 1.13"], "charges_e": ["Si +0.34"], "dipole_D": 1.34, "symmetry_number": 3}}, "reaction_enthalpy_at_298_K_kJ_mol": {"ωB97M-V": 27.7, "PW6B95-D3(BJ)": 21.7, "PBE0-D3(BJ)": 23.6, "r²SCAN-D4": 30.6, "CCSD(T)": 32.1, "range": "10.4 kJ/mol, 38% of their mean size", "signs": "agree"}, "of_which_zero_point_kJ_mol": 7.7, "reaction_entropy_at_298_K_J_mol_K": 10.2, "ωB97M-V_reaction_free_energy_at_1_bar_kJ_mol": {"100 °C": 23.9, "200 °C": 23.0, "300 °C": 22.2, "400 °C": 21.4}, "paths": [{"whole_spin": "doublet", "tries": 264, "path": "The lowest found. A lower one may exist.", "stages": [{"saddle_between": "the reactants' complex and the products' complex, by descents in DFT", "imaginary_mode_cm-1": "132i", "enthalpy_over_the_free_reactants_at_298_K_kJ_mol": {"ωB97M-V": 26.7, "PW6B95-D3(BJ)": 10.2, "PBE0-D3(BJ)": 4.8, "r²SCAN-D4": 10.3, "CCSD(T)": 31.0, "range": "26.2 kJ/mol, 158% of their mean size", "signs": "agree"}, "of_which_zero_point_kJ_mol": 9.2, "entropy_at_298_K_J_mol_K": -145.2, "parting": ["Al–Cl 2.37 Å, order 0.53"], "forming": ["Si–Cl 2.19 Å, order 0.81"], "other_bonds_between_the_two": ["Al–Si 2.78 Å, order 0.46"], "charge_on_the_first_reactants_atoms_e": -0.11, "spin_on_them": 0.69, "structure_Å": "Al 0.00 0.00 0.00; Cl 0.66 -0.88 2.10; Cl -1.31 -1.40 -0.86; Cl 1.76 0.52 -1.02; Si -0.45 0.94 2.58; H -0.29 0.81 4.05; H 0.26 2.18 2.16; H -1.89 0.85 2.27"}], "lowest_complexes_found": [{"what": "the reactants' complex", "enthalpy_over_the_free_reactants_at_298_K_kJ_mol": {"ωB97M-V": -34.7, "PW6B95-D3(BJ)": -50.4, "PBE0-D3(BJ)": -51.9, "r²SCAN-D4": -49.0, "range": "17.2 kJ/mol, 37% of their mean size", "signs": "agree"}, "entropy_at_298_K_J_mol_K": -129.3, "parting": ["Al–Cl 2.09 Å, order 1.18"], "forming": ["Si–Cl 3.59 Å, order 0.04"], "other_bonds_between_the_two": ["Al–Si 2.70 Å, order 0.39"], "charge_on_the_first_reactants_atoms_e": -0.19, "spin_on_them": 0.37}]}], "rates": {"°C": [100, 200, 300, 400], "log10_rate_constant_cm3_per_molecule_and_s": {"ωB97M-V": [-17.8, -16.9, -16.2, -15.8], "PW6B95-D3(BJ)": [-15.5, -15.0, -14.7, -14.5], "PBE0-D3(BJ)": [-14.7, -14.4, -14.2, -14.1], "r²SCAN-D4": [-15.5, -15.1, -14.7, -14.5], "CCSD(T)": [-18.4, -17.3, -16.6, -16.1], "range": [3.7, 2.9, 2.4, 2.0]}, "ωB97M-V_log10_chance_per_collision": [-8.4, -7.6, -7.0, -6.5], "ωB97M-V_limited_at_300_°C_by": "a saddle", "ωB97M-V_tunnelling_factor_at_the_highest_saddle": [1.0, 1.0, 1.0, 1.0]}, "run_times": ["search over shapes, conformers and spins, with the learned potential OrbMol-v2, 4 runs (3 to 5 atoms): 9 to 13 s each on 4 vCPUs (AMD EPYC).", "ωB97X-D3(BJ) relaxations and vibrations, and single points in four functionals, in PySCF, 4 runs (3 to 5 atoms): 22 to 70 s each on 4 vCPUs (AMD EPYC).", "search for a reaction's path, with the learned potential OrbMol-v2, 2 runs (8 atoms): 134 to 228 s each on 16 vCPUs (AMD EPYC).", "ωB97X-D3(BJ) saddle search and vibrations, and single points in four functionals, in PySCF (8 atoms): 1,329 s on 8 vCPUs (Intel Xeon).", "ωB97X-D3(BJ) relaxation of a complex, its vibrations, and single points in four functionals, in PySCF (8 atoms): 470 s on 8 vCPUs (Intel Xeon).", "CCSD(T) in a triple-zeta basis, and MP2 in that and a quadruple-zeta one, in PySCF (8 atoms): 1,352 s on 16 vCPUs (Intel Xeon).", "CCSD(T) in a triple-zeta basis, and MP2 in that and a quadruple-zeta one, in PySCF, 4 runs (3 to 5 atoms): 16 to 82 s each on 4 vCPUs (AMD EPYC)."]}